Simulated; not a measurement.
{"film": "amorphous In–Ga–Zn oxide (In:Ga:Zn = 2:1:2)", "defect": "a doubly ionised oxygen vacancy", "series": "Oxygen vacancies in whole cells of amorphous In–Ga–Zn oxides, from film to film", "method": "Plane-wave PAW DFT in our DFT code, at the one k-point (¼, ¼, ¼) and at the film's own fixed lattice. r²SCAN found the structures, with the middle of a smooth cutoff at 330 eV in the searches and then at 540 eV. HSE06, DD-PBE0 and HISS are single points at those structures, at 510 eV. DD-PBE0 has 1/ε∞ = 0.265 of exact exchange, by the film's calculated ε∞, and HISS is a double range-separated hybrid. An even number of electrons was relaxed without spin, and then tested for a lower magnetic state in r²SCAN, but not in the hybrids. \"HSE06, relaxed\" has each structure converged again in HSE06. The search alone was at the k-point (½, ½, ½). A site is named by the metals about its O in the perfect film. A vacancy's site is the O's place that is left over when all O are matched to those by the least movement. The vacancy was relaxed at every O, and again with each near O halfway into it. Further starts came from a learned potential, which relaxed nine hard shakes at every O, and annealed the 16 lowest sites for 16 ps at up to 900 K. The neutral vacancy was relaxed at every O and about the lowest ionised forms, with metals drawn together, but had no anneal of its own, which may raise the level. A neutral form counts only if it keeps its electrons, though one that gives them to the conduction band may lie lower. A minimum or a hop wasn't kept if its atoms that move over 0.5 Å (16 or more, for a neutral form) form a chain across the cell, and so join their own images. A glass can relax for good when it's disturbed. So at low or limiting minima the defect was undone and the film relaxed, and any gain of over 0.05 eV was added back there, and at each minimum that is nearer to that film than to the first. That test can miss a gain, so a low site may still owe some of its depth to one. It can also find a gain that a form hadn't taken, which puts that form too high. A vacancy's O was put back in its own place and in other holes, 24 of them for the lowest sites. Hops between those minima were then tried in rounds, the likeliest to carry the flow first, by nudged elastic bands, and each saddle was converged and relaxed down both sides. It gets the lesser of their gains, and lies no lower than either. A converged elastic band also joins its own ends, at its top, and a low one that failed to was run longer, with twice the images. A band can step over a narrow saddle or a gain, or pass through a minimum or a hop that spans the cell, and so may join its ends too low. A minimum's chain across the cell was counted from the first film. But once the search had ended, up to two refused minima of charge +2 were tested further, if they lay over 0.05 eV under the lowest and had no chain as counted from a film that had relaxed for good. Each was kept if it stayed that low after more tests for a gain, and also after allowing for its change against plain vacancies in a cell four times as large. A gain that those tests found was also added back at any kept minimum that is nearer to its film than to every earlier one. The long-range barrier is the top of the lowest way that was found from a site to its own periodic image, over the cell's lowest site, without the zero-point energy. The diffusivity D is that of one defect in equilibrium on the whole periodic network, as the mean of three axes. The search aims at the lowest way in any direction, so D is often that of one channel, which repeats from cell to cell. Rates are from harmonic transition-state theory with quantum modes and no thermal expansion, times Skodje and Truhlar's tunnelling factor for a parabolic barrier. A prefactor is one saddle's rate divided by exp(−barrier/kT), so it includes the zero-point energy, which the barrier leaves out. Every method's rate has r²SCAN's prefactor, in which any other mode within 15 cm⁻¹ of zero counts as 15. The modes are the whole cell's, at the search's settings. A site's share of the time includes its vibrations' free energy, and a rate from the lowest site counts only for that site's share. Only the sites and saddles that matter most were converged at 540 eV, and have their own hybrids and modes. The rest keep the search's energies, moved as those moved on average, though a hybrid can reorder them by a few tenths of an eV. A linear fit of ours, of the hybrids' energies to interatomic distances, then picked any further minima of charge +2 that a hybrid might put under the lowest, and up to three of those were converged too. One was passed over if it lay in another relaxed film, or if its own or a neighbour's undoing showed a gain in r²SCAN, or by that fit one of over half its depth in a hybrid. No value is the fit's. It also picked saddles to converge, where their assumed heights made a hybrid's way across seem too low or too high. A step's free energy is never taken as lower than that of either end. Where unconverged minima more than halved D in that way, the weightiest were converged too. A missed hop would make D too low, and a missed deeper site too high. A real film also has rarer and deeper sites than one cell, and other defects that trap, so fewer defects should move more slowly there. A formation energy has the Fermi level at the same method's conduction edge, with the atoms at rest, counts O from ½O₂ and H from ½H₂, and has Kumagai and Oba's correction for a charge's images, as the mean over the cell's converged structures at that charge. The level is the Fermi level at which the lowest forms that were found at the two charges tie, wherever they lie in the cell. It's counted from that edge, so one in the gap is negative. D is the vacancy's, as the net flow of O that it carries, and not a tracer's. D at the edge is for the Fermi level at the conduction edge, if the ionised vacancy freely becomes the cell's lowest neutral one, which is assumed not to move. That one's hops would raise it, and a lower neutral form would lower it. It leaves out the charge +1, and the change in vibrations between those two. In, Ga and Zn count as bonded to O within 2.65, 2.35 and 2.5 Å, and to H within 2.45, 2.2 and 2.25. A bond to O is broken or made if it passes that by 0.15 Å on both sides.", "film's_making": "The film is modelled by 7 cubic, periodic and stoichiometric cells of 161 atoms, with no surface and no hydrogen of their own. A learned potential cooled each from a melt, at 10 K/ps from 1,900 to 700 K, at no pressure. 1 more of this film's cells was dropped for beginning to crystallise. r²SCAN relaxed the cells to zero pressure, though a cube keeps a shear stress of about 1 GPa, and aged them: it put a vacancy (neutral, and +2) or a proton at each O, or a hydride beside each metal atom, relaxed, undid that and relaxed again, and kept any form that was over 0.04 eV lower with no O–O or metal–metal bond. A wider search can still find lower ones. A sputtered or ALD film isn't made so, and its structure may differ.", "known_errors": "An ionised vacancy's change fills much of so small a cell, so one cell's figures are rough. In six cells of different compositions, r²SCAN's search went on with more starts at every O, about 65% more hops and a longer anneal at 1,000 K. That found a lower way across in three, by 0.10 to 0.32 eV, and moved the barrier by 0.13 eV (root mean square; 9%) and D at 300 °C by 0.9 of a decade. In 12 cells the lowest site and the two weightiest saddles were converged again in a cell eight times as large, in r²SCAN at the lower cutoff and with no new search. The heights of 19 saddles moved by 0.27 eV (root mean square; 19% of the mean barrier), and by up to 0.8, while 5 didn't converge. None of those cells was of lowered density. A minimum that is nearer to several relaxed films than to the first takes the greatest of their gains, which may be too much. At the search's own sites every method takes r²SCAN's gain, which the lowest has in about a third of the cells. Some of a site's depth in a hybrid may be a gain of the film's that r²SCAN lacks. The remaining tests were of single hops in such films. At the full cutoff and with opposite finite differences, 12 hops' r²SCAN prefactors moved by 0.08 of a decade (root mean square; 20%), but the harmonic approximation itself wasn't tested. At the same structures, 31 r²SCAN barriers differed in VASP by 0.05 eV (root mean square; 6%). Against the RPA at the same structures, 36 barriers of defects with H were on average 12% lower in r²SCAN, and 7 to 8% in HSE06 and DD-PBE0, while HISS's scattered by 12%. For 24 of bare vacancies, the root mean square difference was 5% in HSE06 and DD-PBE0, 10% in r²SCAN and 14% in HISS.", "lab_check": "We found no measured barrier or rate that is known to be this defect's, so these values are unchecked. Models of films' anneals and transistors' drift that were built on like calculations have missed their tests against measurements.", "cell": {"name": "cell 2", "atoms": "In28 Ga14 Zn28 O91", "side_Å": 12.71, "film's_density_g/cm³": 6.03, "defects_per_cm³": "5e+20"}, "search": "671 relaxations and 630 tried hops gave 471 minima and 276 saddles that were kept. Of those, 5 sites and 13 tops were converged at 540 eV and kept, which in r²SCAN at 300 °C have 98% of the defect's time and 86% of the resistance. The main ones are given.", "lowest_sites": [{"site": "O 82 (InGaZn2)", "film's_change": {"furthest_move": "O by 1.22 Å", "move_over_0.5_Å": "3 O and 2 In", "bonds_broken": "2 In–O", "bonds_made": "3 In–O and 1 Zn–O"}, "over_the_lowest_eV": {"r²SCAN": 0.0, "HSE06": 0.0, "DD-PBE0": 0.0, "HISS": 0.0, "HSE06, relaxed": 0.0}, "share_of_the_defect's_time_in_r²SCAN": {"100 °C": "41%", "400 °C": "34%"}}, {"site": "O 82 (InGaZn2)", "film's_change": {"furthest_move": "O by 1.22 Å", "move_over_0.5_Å": "3 O and 2 In", "bonds_broken": "2 In–O and 1 Zn–O", "bonds_made": "3 In–O and 1 Zn–O"}, "over_the_lowest_eV": {"r²SCAN": 0.0, "HSE06": 0.01, "DD-PBE0": 0.02, "HISS": 0.03, "HSE06, relaxed": 0.0}, "share_of_the_defect's_time_in_r²SCAN": {"100 °C": "58%", "400 °C": "49%"}, "notes": ["Converging it again in HSE06 moved an atom by 0.4 Å, to the same structure as another site, so the two count once in relaxed HSE06."]}], "lowest_way_across_in_r²SCAN": {"steps": 13, "sites": "O 103 (InGaZn), O 105 (In2GaZn), O 149 (In2GaZn), O 82 (InGaZn2), O 134 (In2Zn2), O 103 (InGaZn)"}, "limiting_steps": [{"step": "O moves into the vacancy", "top": "a saddle", "sites": ["In2GaZn", "In2GaZn"], "O_moves_Å": 1.79, "film's_change": {"furthest_move": "O by 1.79 Å", "move_over_0.5_Å": "6 O, 1 In, 1 Ga and 1 Zn", "bonds_broken": "4 In–O, 1 Ga–O and 2 Zn–O", "bonds_made": "2 In–O, 1 Ga–O and 1 Zn–O"}, "moving_O's_metals": "Zn at 1.90 Å (4 O), In at 2.03 Å (5 O), In at 2.43 Å (6 O)", "atoms_within_3.5_Å_of_the_moving_O_xyz": "O 0.00 0.00 0.00; Zn 1.73 -0.73 0.23; In -0.48 0.91 1.75; In -0.25 0.35 -2.39; Ga -1.98 -1.43 -0.29; O -0.88 -1.63 -1.79; O -2.57 0.19 0.51; O 0.96 2.44 1.28; O -1.14 2.27 -1.59; O 1.42 -2.54 1.05; O 2.59 -1.13 -1.48; O 0.49 -0.50 3.13; O 1.60 1.37 -2.54; Zn 0.93 -2.34 -2.19; O 3.12 0.41 1.16; In -0.14 3.37 -0.20; O -1.68 -2.74 1.12", "imaginary_wavenumber_cm⁻¹": 80, "over_the_lowest_site_eV": {"r²SCAN": 1.29, "HSE06": 1.34, "DD-PBE0": 1.37, "HISS": 1.51}, "prefactor_from_r²SCAN's_lowest_site_THz": {"100 °C": 18.0, "200 °C": 17.0, "300 °C": 17.0, "400 °C": 16.0}, "share_of_the_network's_resistance_in_r²SCAN": {"100 °C": "50%", "400 °C": "32%"}, "notes": ["Converging it again in HSE06 moved an atom by 1.3 Å, to another structure, so that has no value."]}, {"step": "O moves into the vacancy", "top": "a saddle", "sites": ["In2Zn2", "InGaZn"], "O_moves_Å": 1.68, "film's_change": {"furthest_move": "O by 1.68 Å", "move_over_0.5_Å": "3 O", "bonds_broken": "1 In–O, 1 Ga–O and 1 Zn–O", "bonds_made": "2 In–O, 1 Ga–O and 2 Zn–O"}, "moving_O's_metals": "Ga at 1.79 Å (4 O), In at 2.03 Å (6 O)", "atoms_within_3.5_Å_of_the_moving_O_xyz": "O 0.00 0.00 0.00; Ga 0.00 0.42 1.74; In 1.16 -1.44 -0.85; Zn 1.36 2.39 -0.34; O 2.44 1.37 0.91; O 0.89 -0.32 -2.81; O 0.76 -0.99 2.70; O -1.70 0.35 2.56; O -0.50 -3.15 -0.15; In 0.04 -2.67 1.77; O 0.39 2.02 2.67; O -2.16 1.45 -2.16; Zn -3.27 0.19 -1.18; Zn -0.87 0.49 -3.34", "imaginary_wavenumber_cm⁻¹": 123, "over_the_lowest_site_eV": {"r²SCAN": 1.32, "HSE06": 1.43, "DD-PBE0": 1.46, "HISS": 1.67, "HSE06, relaxed": 1.43}, "prefactor_from_r²SCAN's_lowest_site_THz": {"100 °C": 57.0, "200 °C": 54.0, "300 °C": 52.0, "400 °C": 52.0}, "share_of_the_network's_resistance_in_r²SCAN": {"100 °C": "40%", "400 °C": "27%"}, "sets_the_barrier_in": ["r²SCAN"]}, {"step": "O moves into the vacancy", "top": "a saddle", "sites": ["InGaZn", "InGa3"], "O_moves_Å": 2.31, "film's_change": {"furthest_move": "O by 2.31 Å", "move_over_0.5_Å": "5 O, 1 Zn and 1 Ga", "bonds_broken": "2 In–O, 1 Ga–O and 2 Zn–O", "bonds_made": "2 In–O and 1 Zn–O"}, "moving_O's_metals": "Ga at 1.78 Å (4 O), In at 2.10 Å (6 O)", "atoms_within_3.5_Å_of_the_moving_O_xyz": "O 0.00 0.00 0.00; Ga -0.34 -0.81 -1.55; In 1.41 1.55 0.14; Ga -1.88 1.26 0.94; O -2.48 -0.49 0.92; O -0.33 2.05 1.76; O 2.07 0.31 1.78; O 0.37 -2.58 -1.33; In 1.24 -1.71 2.03; O 0.41 2.70 -1.21; O 0.66 -0.25 -2.98; O -2.03 -1.24 -2.10; Ga 0.49 0.99 3.04; O -0.17 -0.71 3.15; O 3.14 0.94 -0.97", "imaginary_wavenumber_cm⁻¹": 135, "over_the_lowest_site_eV": {"r²SCAN": 1.46, "HSE06": 1.4, "DD-PBE0": 1.42, "HISS": 1.48, "HSE06, relaxed": 1.4}, "prefactor_from_r²SCAN's_lowest_site_THz": {"100 °C": 32.0, "200 °C": 32.0, "300 °C": 33.0, "400 °C": 33.0}, "share_of_the_network's_resistance_in_r²SCAN": {"100 °C": "2%", "400 °C": "15%"}, "sets_the_barrier_in": ["HSE06", "DD-PBE0", "HSE06, relaxed"]}, {"step": "O moves into the vacancy", "top": "a saddle", "sites": ["InGaZn", "InGaZn2"], "O_moves_Å": 1.19, "film's_change": {"furthest_move": "O by 2.24 Å", "move_over_0.5_Å": "5 O and 1 In", "bonds_broken": "3 In–O, 1 Ga–O and 2 Zn–O", "bonds_made": "2 In–O and 2 Zn–O"}, "moving_O's_metals": "Ga at 1.83 Å (4 O), Zn at 2.01 Å (4 O), In at 2.17 Å (6 O), Zn at 2.49 Å (5 O)", "atoms_within_3.5_Å_of_the_moving_O_xyz": "O 0.00 0.00 0.00; Ga 1.15 0.93 1.08; Zn 0.77 -0.52 -1.78; In -1.41 -1.65 0.00; Zn -1.54 1.31 -1.46; O -0.05 -2.29 -1.73; O 0.05 1.81 2.24; O -0.09 0.88 -2.75; Zn -1.71 0.94 2.16; O -2.63 -0.38 -1.26; O 2.01 -0.24 2.17; O -2.28 1.92 0.47; O 2.63 -0.27 -1.50; O -2.22 -0.92 1.87; O 2.24 2.13 0.18; In 1.03 -2.06 2.15; O -0.16 -3.15 0.88", "imaginary_wavenumber_cm⁻¹": 57, "over_the_lowest_site_eV": {"r²SCAN": 1.65, "HSE06": 1.5, "DD-PBE0": 1.51, "HISS": 1.46, "HSE06, relaxed": 1.49}, "prefactor_from_r²SCAN's_lowest_site_THz": {"100 °C": 0.86, "200 °C": 1.1, "300 °C": 1.3, "400 °C": 1.4}, "share_of_the_network's_resistance_in_r²SCAN": {"100 °C": "0%", "400 °C": "0%"}, "sets_the_barrier_in": ["HISS"]}], "long-range_barrier_eV": {"r²SCAN": 1.32, "HSE06": 1.4, "DD-PBE0": 1.42, "HISS": 1.46, "HSE06, relaxed": 1.4}, "its_range_across_methods": {"eV": 0.14, "percent_of_their_mean": 10}, "that_barrier_plus_the_lowest_site's_formation_energy_eV": {"r²SCAN": 2.93, "HSE06": 3.2, "DD-PBE0": 3.94, "HISS": 4.16, "HSE06, relaxed": 3.27}, "plainly_relaxed_vacancies_over_the_lowest_site_in_r²SCAN_eV": {"least": 0.16, "median": 1.62}, "level_(+2/0)_between_the_lowest_forms,_from_the_conduction_edge_eV": {"r²SCAN": 0.37, "HSE06": 0.14, "DD-PBE0": -0.21, "HISS": -0.18, "HSE06, relaxed": 0.1}, "diffusivity": {"100 °C": {"log10_of_D_in_cm²/s": {"r²SCAN": -19.1, "HSE06": -19.8, "DD-PBE0": -20.1, "HISS": -21.8, "HSE06, relaxed": -19.5}, "range_in_decades": 2.7, "log10_of_D_at_the_edge": {"r²SCAN": -19.1, "HSE06": -19.8, "DD-PBE0": -25.4, "HISS": -26.2, "HSE06, relaxed": -19.5}}, "200 °C": {"log10_of_D_in_cm²/s": {"r²SCAN": -15.4, "HSE06": -15.8, "DD-PBE0": -16.1, "HISS": -17.6, "HSE06, relaxed": -15.6}, "range_in_decades": 2.2, "log10_of_D_at_the_edge": {"r²SCAN": -15.4, "HSE06": -15.8, "DD-PBE0": -20.1, "HISS": -20.8, "HSE06, relaxed": -15.6}}, "300 °C": {"log10_of_D_in_cm²/s": {"r²SCAN": -12.9, "HSE06": -13.3, "DD-PBE0": -13.5, "HISS": -14.8}, "range_in_decades": 1.9, "log10_of_D_at_the_edge": {"r²SCAN": -12.9, "HSE06": -13.3}}, "400 °C": {"log10_of_D_in_cm²/s": {"r²SCAN": -11.2, "HSE06": -11.5, "DD-PBE0": -11.7, "HISS": -12.9, "HSE06, relaxed": -11.4}, "range_in_decades": 1.6, "log10_of_D_at_the_edge": {"r²SCAN": -11.2, "HSE06": -11.5, "DD-PBE0": -14.3, "HISS": -14.9, "HSE06, relaxed": -11.4}}}, "Arrhenius_fit_of_D": {"activation_energy_eV": {"r²SCAN": 1.3, "HSE06": 1.37, "DD-PBE0": 1.39, "HISS": 1.49, "HSE06, relaxed": 1.35}, "log10_of_D0_in_cm²/s": {"r²SCAN": -1.5, "HSE06": -1.3, "DD-PBE0": -1.3, "HISS": -1.7, "HSE06, relaxed": -1.2}}, "notes": ["The defect was undone at 37 minima of charge +2, and the film gained under 0.05 eV at each.", "At 1 of the converged sites and tops the run in relaxed HSE06 failed or moved away, so the HSE06 single point stands in, plus the others' mean change on relaxing."], "run_times": ["rough r²SCAN relaxations of a search, in our DFT code, 132 runs (161 atoms): 49 to 1,578 s each on 4 vCPUs (AMD EPYC, Intel Xeon).", "rough r²SCAN searches for saddles, from guesses or nudged elastic bands, with their descents, in our DFT code, 304 runs (160 atoms): 141 to 5,191 s each on 4 vCPUs (AMD EPYC, Intel Xeon).", "rough r²SCAN nudged elastic bands with twice the images, and their saddles and descents, in our DFT code (160 atoms): 215 s on 8 vCPUs (AMD EPYC).", "r²SCAN relaxation and single point, in our DFT code, 7 runs (160 atoms): 169 to 390 s each on 8 vCPUs (AMD EPYC, Intel Xeon).", "single points in HSE06, DD-PBE0, HISS, with the search for lower states, in our DFT code, 12 runs (160 atoms): 589 to 1,687 s each on 16 vCPUs (AMD EPYC, Intel Xeon).", "HSE06 relaxation and single point, in our DFT code, 6 runs (160 atoms): 427 to 579 s each on 16 vCPUs (AMD EPYC, Intel Xeon).", "the whole cell's rough r²SCAN force constants, by finite differences, in our DFT code, 9 runs (160 atoms): 6,195 to 14,225 s each on 4 vCPUs (AMD EPYC, Intel Xeon).", "the whole cell's rough r²SCAN force constants, by finite differences, in our DFT code, 7 runs (160 atoms): 122 to 186 s each on one H100.", "r²SCAN saddle search and single point, in our DFT code, 11 runs (160 atoms): 185 to 718 s each on 8 vCPUs (AMD EPYC, Intel Xeon).", "HSE06 saddle search and single point, in our DFT code, 6 runs (160 atoms): 939 to 2,380 s each on 16 vCPUs (AMD EPYC, Intel Xeon).", "single points in HSE06, DD-PBE0, HISS, with the search for lower states, in our DFT code, 6 runs (160 atoms): 38 to 66 s each on one H100.", "HSE06 saddle search and single point, in our DFT code, 5 runs (160 atoms): 32 to 37 s each on one H100.", "HSE06 relaxation and single point, in our DFT code (160 atoms): 26 s on one H100.", "the molecule O₂ in each method, in our DFT code (2 atoms): 48 s on one H200."]}